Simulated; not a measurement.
{"material": "amorphous Si₃₉Mg₂₈La₁₇Al₁₆ oxide", "family": "silicate, aluminate and oxynitride glasses", "design": {"Al": 16, "Mg": 28, "Sr": 0, "La": 17, "Y": 0, "Sc": 0, "Ta": 0, "Ti": 0, "nitrogen": 0}, "nominal_atomic_percent": {"Si": 15.26, "Mg": 10.96, "La": 6.65, "Al": 6.26, "O": 60.86}, "method": "One small cell of this glass, which a learned potential quenched from the melt. r²SCAN in the DFT code relaxed the atoms without spin, in a cell whose volume the potential had set, and HSE06 was run on the result. A gap lies between a cell's highest filled and lowest empty levels at Γ, so tail and defect states count. The formation energy is from the elements' crystals and O₂ and N₂ molecules, with no correction. The quench is many orders of magnitude faster than any real melt's, and the glass has no hydrogen or pores, so a deposited film may be denser or lighter. This composition may crystallise or unmix when it is really melted.", "check_against_measurements": "None of these values has been checked against measurements.", "atoms_in_the_cell": {"Al": 5, "La": 5, "Mg": 8, "O": 47, "Si": 12}, "shows_crystalline_order": false, "formation_energy_ev_per_atom": -3.119, "r2scan_gap_ev": 4.297, "hse06_gap_ev": 5.382, "relaxation": {"converged": true, "steps": 5, "energy_change_ev": -0.075, "largest_force_left_ev_per_angstrom": 0.055}, "structure_from_the_learned_potential": {"cubic_cell_side_angstrom": 10.085, "positions_angstrom": {"Al": [[7.872, 2.514, 7.831], [5.108, 8.107, 7.632], [8.705, 7.466, 3.248], [5.011, 6.591, 0.135], [3.233, 6.386, 4.297]], "La": [[6.043, 9.117, 1.784], [8.553, 6.335, 8.522], [7.167, 10.049, 5.494], [2.075, 5.778, 7.763], [6.735, 2.662, 0.719]], "Mg": [[5.213, 3.851, 3.782], [10.034, 4.144, 3.125], [9.961, 2.061, 5.33], [2.76, 7.928, 1.79], [0.1, 3.411, 10.08], [2.415, 2.131, 2.337], [4.943, 3.207, 6.668], [9.774, 0.685, 8.523]], "O": [[3.951, 2.816, 5.017], [6.471, 3.4, 5.381], [7.934, 4.812, 0.26], [5.772, 9.731, 7.787], [8.75, 5.802, 2.634], [2.464, 7.294, 5.604], [4.313, 8.098, 0.638], [5.39, 0.03, 3.889], [8.559, 8.411, 1.789], [5.709, 6.803, 8.62], [9.023, 0.942, 4.018], [0.027, 0.406, 1.554], [6.387, 6.573, 1.291], [8.411, 8.536, 6.658], [4.974, 5.831, 4.438], [1.678, 2.453, 6.382], [8.592, 2.192, 9.366], [3.728, 5.369, 0.257], [1.382, 2.81, 3.928], [6.643, 4.231, 2.479], [9.231, 2.794, 1.952], [3.935, 3.513, 2.224], [8.741, 1.403, 6.807], [7.995, 4.187, 7.321], [3.228, 9.876, 5.454], [2.726, 5.917, 2.633], [5.286, 0.856, 0.057], [5.632, 7.865, 5.979], [6.077, 2.216, 8.016], [3.74, 8.096, 3.524], [1.013, 8.022, 1.162], [0.089, 6.673, 6.857], [9.133, 3.867, 4.919], [3.334, 8.29, 7.695], [0.353, 5.08, 8.967], [3.638, 1.208, 7.953], [7.475, 0.894, 1.939], [9.799, 7.922, 4.484], [1.587, 3.866, 1.339], [3.328, 3.704, 7.834], [3.018, 0.356, 2.751], [2.422, 4.907, 5.247], [7.395, 5.888, 5.528], [7.004, 7.732, 3.813], [0.944, 9.166, 6.588], [1.244, 2.026, 8.912], [9.422, 9.077, 9.437]], "Si": [[2.99, 4.688, 1.565], [2.518, 8.721, 6.343], [3.812, 9.703, 3.928], [9.845, 8.062, 6.093], [7.449, 5.394, 1.699], [2.432, 2.333, 7.889], [5.135, 0.913, 8.554], [7.792, 4.306, 5.675], [6.197, 6.813, 4.915], [2.415, 3.292, 5.105], [8.995, 1.251, 2.425], [9.852, 8.968, 0.909]]}}, "structure_relaxed_by_dft": {"cubic_cell_side_angstrom": 10.085, "positions_angstrom": {"Al": [[7.896, 2.528, 7.829], [5.093, 8.099, 7.638], [8.707, 7.458, 3.242], [4.978, 6.581, 0.141], [3.232, 6.401, 4.282]], "La": [[6.021, 9.083, 1.785], [8.583, 6.38, 8.563], [7.189, 10.046, 5.491], [2.083, 5.781, 7.759], [6.753, 2.644, 0.72]], "Mg": [[5.209, 3.846, 3.784], [10.03, 4.153, 3.125], [9.964, 2.069, 5.322], [2.736, 7.965, 1.793], [0.069, 3.441, 0.005], [2.387, 2.13, 2.328], [4.948, 3.189, 6.66], [9.783, 0.681, 8.534]], "O": [[3.948, 2.813, 5.016], [6.474, 3.399, 5.376], [7.97, 4.787, 0.28], [5.78, 9.72, 7.792], [8.74, 5.798, 2.63], [2.463, 7.303, 5.58], [4.294, 8.089, 0.632], [5.392, 0.066, 3.913], [8.541, 8.414, 1.787], [5.671, 6.784, 8.622], [9.023, 0.923, 4.029], [0.022, 0.396, 1.564], [6.388, 6.567, 1.272], [8.439, 8.537, 6.647], [4.976, 5.836, 4.427], [1.685, 2.465, 6.381], [8.606, 2.206, 9.366], [3.714, 5.346, 0.27], [1.385, 2.823, 3.931], [6.629, 4.223, 2.47], [9.227, 2.784, 1.982], [3.9, 3.526, 2.261], [8.759, 1.41, 6.815], [7.993, 4.197, 7.313], [3.217, 9.881, 5.432], [2.699, 5.941, 2.629], [5.289, 0.854, 0.055], [5.638, 7.854, 5.992], [6.096, 2.203, 8.009], [3.777, 8.113, 3.505], [0.984, 7.997, 1.167], [0.09, 6.671, 6.877], [9.124, 3.867, 4.909], [3.326, 8.302, 7.682], [0.362, 5.108, 8.975], [3.655, 1.212, 7.943], [7.475, 0.881, 1.943], [9.822, 7.889, 4.471], [1.566, 3.877, 1.344], [3.342, 3.706, 7.848], [3.029, 0.362, 2.732], [2.43, 4.905, 5.252], [7.398, 5.882, 5.501], [7.013, 7.752, 3.834], [0.949, 9.154, 6.575], [1.258, 2.014, 8.903], [9.407, 9.073, 9.449]], "Si": [[2.969, 4.695, 1.585], [2.522, 8.726, 6.321], [3.818, 9.716, 3.915], [9.865, 8.043, 6.078], [7.441, 5.383, 1.696], [2.447, 2.339, 7.885], [5.146, 0.908, 8.554], [7.789, 4.307, 5.675], [6.198, 6.811, 4.912], [2.421, 3.298, 5.098], [8.993, 1.236, 2.437], [9.845, 8.963, 0.919]]}}, "run_times": ["a learned potential's quench at 7 K/ps in LAMMPS, 4 melts to a run, 4 runs (401 atoms): 3,106 to 3,146 s each on 4 vCPUs (Intel Xeon).", "a learned potential's quench of 6 small cells in LAMMPS (79 atoms): 165 s on 4 vCPUs (Intel Xeon).", "r²SCAN relaxation, 6 runs (77 to 79 atoms): 24 to 43 s each on 16 vCPUs (AMD EPYC, Intel Xeon).", "r²SCAN single point, 6 runs (77 to 79 atoms): 5 to 9 s each on 16 vCPUs (AMD EPYC, Intel Xeon).", "HSE06 single point, 6 runs (77 to 79 atoms): 11 to 27 s each on 16 vCPUs (AMD EPYC, Intel Xeon)."]}